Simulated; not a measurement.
{"property": "nucleation of a metal on a surface: a small cluster, flat against heaped", "metal": "Ru", "atoms": 5, "substrate": "TiN(111), with a full layer of O in the places of the next N, and H on one O in three", "series": ["Ru clusters on TiN(111), with a full layer of O in the places of the next N, and H on one O in three, by the number of atoms", "Clusters of 5 atoms on TiN(111), with a full layer of O in the places of the next N, and H on one O in three, by the metal", "Clusters of 5 Ru atoms, by the substrate"], "slab": "The slab was cut from the bulk crystal, with 7 atomic layers, of which 4 are Ti. The lowest 3 are held at the bulk's places. A held layer of O covers its back. Its cell has 112 atoms. The full, ordered layer is an idealised ending.", "method": "Plane-wave PAW DFT, with a dipole correction, a 3×3 k-mesh and 0.15 eV of Gaussian smearing, from which the energies are extrapolated to none. r²SCAN+rVV10 (cutoff 570 eV) chose the structures. RPBE (510 eV) and PBEsol (510 eV) relaxed those again wherever they give a value, with no wider search. All are on r²SCAN+rVV10's lattice. In the DFT code each final energy had a search for lower electronic states with collinear spins, which doesn't try every magnetic order. There is no spin–orbit, zero-point or thermal term, and no vibrations were calculated. The free atom is in each method's lowest state, which needn't be the real atom's.", "search": "The learned potentials PET-MAD-S v1.6.0 and PET-OMat-S v1.0.0 (with D3) and a third one relaxed 486 random, grown and altered starts, and any that split or came within 4.3 Å of its periodic image was dropped. r²SCAN+rVV10 at 450 eV on a 2×2 k-mesh shifted off Γ began to relax 19 of their low structures, and went on with 5, of which 3 had the full settings. A potential also chose some of the relaxations' steps, but every structure here ends on DFT's own forces (at most 0.06 eV/Å, or 0.08 in the other relaxed methods).", "definitions": "A cluster is heaped if an atom sits on top of others, or stands over 1.2 Å above one and clearly further from the slab, so an upright one counts. Any other is called flat, and can be tilted, puckered or even three-dimensional. Either may be a saddle. One under which a bond of the slab has parted counts apart, as reacted. Reactions, alloying and defects weren't searched for. But for their difference, the energies are of the lower of flat and heaped, and a positive binding is a gain.", "known_errors": "This method missed our own marks against measurements. In r²SCAN+rVV10, dimers' binding on metals had a median error of 47% (0.09 eV; always guessing the measured median gives 34%), too strong in 6 of 14, with the right sign in 10 of 11 changes over 0.1 eV. Lone atoms' binding, nearly all on metals, had a median error of 26% (0.53 eV; always guessing the measured median gives 15%), too strong in 21 of 26, with the right sign in 48 of 62 changes over 0.1 eV. Whether the flat cluster of six is the lower gave the observed wetting in 50 of 59 pairs, and wrongly said 'wets' in 9 and 'does not wet' in 0, while guessing that metals alone are wetted gets 50. No nitride, silica or passivated face was among these. A search of twice the effort from another seed, on 25 random pairs of this sort, ended over 0.1 eV lower for 8 of 129 structures and as much higher for 1 (by at most 1.2 eV, or 11% of that one's binding against free atoms). It found 6 forms that the first hadn't, and missed 3. With a denser mesh (and a metal one layer thicker) or a wider sheet, the binding per atom of 12 clusters of four against free atoms moved by at most 0.09 eV (2%). Heaped less flat moved by at most 0.11 eV (10% of its mean size), but for one case whose new search missed the lowest heap, by 2.0 eV.", "doubts": ["Some of these results are doubtful; see the notes after them."], "energies_eV": {"binding per atom, against lone adatoms": {"r²SCAN+rVV10": 1.84, "RPBE": 2.3, "PBEsol": 1.8}, "binding of the last atom, against a lone adatom": {"r²SCAN+rVV10": 2.88, "RPBE": 3.42, "PBEsol": 3.22}, "energy per atom over the bulk metal": {"r²SCAN+rVV10": 3.12, "RPBE": 2.65, "PBEsol": 3.18}, "binding per atom, against free atoms": {"r²SCAN+rVV10": 3.55, "RPBE": 3.32, "PBEsol": 4.59}, "binding against two clusters, of 3 and 2 atoms": {"r²SCAN+rVV10": 3.47, "RPBE": 4.41, "PBEsol": 5.07}}, "agreement_on_the_sign": {"binding per atom, against lone adatoms": "all 3 methods agree"}, "forms_not_found": {"flat": "Of the flat structures that r²SCAN+rVV10 followed, 4 became heaped."}, "reacted_over_the_lowest_intact_in_r²SCAN+rVV10_eV": -1.78, "structures_in_r²SCAN+rVV10": {"surface_cell_ang": [[10.35, 0.0], [-5.17, 8.96]], "heaped": {"shape": "three-dimensional", "raised_atoms": 3, "distances_between_neighbours_ang": [2.23, 2.25, 2.29, 2.29, 2.45, 2.45, 2.47, 2.47, 3.2, 3.2], "each_atom's_nearest_in_the_slab_ang": ["H 3.76", "O 2.04", "O 2.04", "H 3.76", "H 2.85"], "heights_over_the_clean_slab's_highest_atom_but_H_ang": [4.1, 1.95, 1.95, 4.1, 3.65], "largest_move_of_a_slab_atom_but_H_ang": 0.08, "bader_charge_e": 0.52, "atoms'_Hirshfeld_moments_muB": [1.1, -0.3, -0.3, 1.1, -0.3], "moment_of_the_cell_muB": 1.2, "work_function_eV": 3.49, "binding_within_the_cluster_lifted_off_and_frozen_eV": 14.39, "binding_of_that_frozen_cluster_to_the_slab_eV": 3.34, "distance_to_its_periodic_image_ang": 8.3, "atoms_from_its_middle_ang": ["Ru -1.34 0.09 0.95", "Ru -0.95 -0.60 -1.20", "Ru 1.00 0.52 -1.20", "Ru 0.59 1.21 0.95", "Ru 0.71 -1.22 0.50"], "nearest_slab_atoms_ang": ["O 1.30 0.82 -3.19", "O -1.36 -0.72 -3.19", "H 1.18 -2.05 -2.18", "H -1.26 2.18 -2.18", "O 1.27 -2.19 -3.15"]}, "reacted": {"shape": "three-dimensional", "distances_between_neighbours_ang": [2.2, 2.27, 2.27, 2.29, 2.36, 2.51, 3.18, 3.25], "each_atom's_nearest_in_the_slab_ang": ["H 2.29", "O 2.12", "H 1.64, O 2.14, O 2.19, O 2.39", "H 1.58", "O 2.05"], "heights_over_the_clean_slab's_highest_atom_but_H_ang": [3.46, 1.91, 1.35, 3.51, 1.87], "slab_bonds_parted": {"H–O": 2}, "largest_move_of_a_slab_atom_but_H_ang": 0.14, "bader_charge_e": 1.58, "atoms'_Hirshfeld_moments_muB": [1.0, 1.1, -0.2, 0.7, 1.2], "moment_of_the_cell_muB": 3.8, "work_function_eV": 3.91, "distance_to_its_periodic_image_ang": 6.9, "atoms_from_its_middle_ang": ["Ru -0.23 0.93 1.04", "Ru -1.33 -0.47 -0.51", "Ru -0.43 1.80 -1.07", "Ru 1.50 -0.53 1.09", "Ru 0.48 -1.73 -0.55"], "nearest_slab_atoms_ang": ["H 2.42 0.37 0.17", "H -1.18 2.75 0.03", "O 0.60 -2.49 -2.45", "O -2.03 -0.96 -2.45", "O -1.99 2.06 -2.51", "O 0.63 0.58 -2.55", "O 0.56 3.46 -2.47", "Ti -1.13 0.54 -3.56", "Ti -1.11 3.48 -3.61", "Ti 1.51 2.04 -3.54", "Ti 1.48 -0.95 -3.54"]}}, "lone_adatom": {"binding_against_the_free_atom_eV": {"r²SCAN+rVV10": 1.71, "RPBE": 1.03, "PBEsol": 2.78}, "in_r²SCAN+rVV10": {"each_atom's_nearest_in_the_slab_ang": ["O 1.97, O 1.97"], "heights_over_the_clean_slab's_highest_atom_but_H_ang": [0.86], "largest_move_of_a_slab_atom_but_H_ang": 0.3, "bader_charge_e": 0.22, "atoms'_Hirshfeld_moments_muB": [1.1], "moment_of_the_cell_muB": 1.0, "work_function_eV": 3.27}}, "free_atom's_unpaired_electrons": {"r²SCAN+rVV10": 4.0, "RPBE": 4.0, "PBEsol": 4.0}, "bulk_metal_cohesive_energy_eV": {"r²SCAN+rVV10": 6.67, "RPBE": 5.98, "PBEsol": 7.77}, "clean_slab_in_r²SCAN+rVV10": {"work_function_eV": 3.55}, "other_runs": "Those of the lone adatom, the clean slab and the other references are in this pair's record of two atoms, and each smaller cluster's in its own.", "notes_on_the_results": {"doubts": ["With 1, 2, 3, 4 and 5 Ru a reacted structure lies lower in r²SCAN+rVV10, so the intact ones that the energies use are only metastable."]}, "run_times": ["relaxations with a learned potential, and not DFT, 5 runs (117 atoms): 1 to 19 s each on one shared H100.", "search for a cluster's structures on the learned potential PET-MAD-S v1.6.0 (117 atoms): 864 s on 8 vCPUs (AMD EPYC).", "search for a cluster's structures on the learned potential PET-OMat-S v1.0.0 (117 atoms): 789 s on 8 vCPUs (AMD EPYC).", "r²SCAN+rVV10 points of a first look at a cluster, in the DFT code, 8 runs (117 atoms): 158 to 428 s each on 16 vCPUs (AMD EPYC, AMD EPYC 9755, Intel Xeon, Intel Xeon 6975P-C).", "r²SCAN+rVV10 points of a first look at a cluster (first steps chosen on PET-MAD-S v1.6.0, corrected to them), in the DFT code, 6 runs (117 atoms): 221 to 518 s each on 16 vCPUs (AMD EPYC 9755, Intel Xeon).", "r²SCAN+rVV10 points of a first look at a cluster (first steps chosen on PET-OMat-S v1.0.0, corrected to them), in the DFT code, 5 runs (117 atoms): 160 to 536 s each on 16 vCPUs (AMD EPYC, Intel Xeon, Intel Xeon 6975P-C).", "r²SCAN+rVV10 points that relax a cluster (first steps chosen on PET-OMat-S v1.0.0, corrected to them), in the DFT code (117 atoms): 487 s on 16 vCPUs (AMD EPYC).", "r²SCAN+rVV10 points that relax a cluster (first steps chosen on PET-MAD-S v1.6.0, corrected to them), in the DFT code (117 atoms): 521 s on 16 vCPUs (Intel Xeon).", "r²SCAN+rVV10 points that relax a cluster, with the search for lower states, in the DFT code, 2 runs (117 atoms): 1,536 to 1,852 s each on 32 vCPUs (AMD EPYC 9755, Intel Xeon).", "r²SCAN+rVV10 points that relax a cluster, with the search for lower states (first steps chosen on PET-MAD-S v1.6.0, corrected to them), in the DFT code (117 atoms): 1,726 s on 32 vCPUs (AMD EPYC 9755).", "RPBE points that relax a cluster, with the search for lower states, in the DFT code (117 atoms): 750 s on 32 vCPUs (AMD EPYC 9755).", "PBEsol points that relax a cluster, with the search for lower states, in the DFT code (117 atoms): 733 s on 32 vCPUs (AMD EPYC 9755).", "r²SCAN+rVV10 single points of a cluster lifted off its slab, with the search for lower states, in the DFT code (5 atoms): 1,561 s on 8 vCPUs (AMD EPYC 9755)."]}